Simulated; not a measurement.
{"property": "energy of slip along a plane", "host": "V", "host_structure": "bcc", "slip": "slip by 1/2[1 -1 1] on (1 1 0)", "series": ["The slip by 1/2[1 -1 1] on (1 1 0) in bcc crystals", "Slip in bcc V"], "definition": "It's the generalised stacking-fault energy: the excess over the perfect crystal, for each unit of area, as the crystal above a plane slips on that below. Its highest value is the unstable fault energy, and isn't a dislocation's Peierls barrier. On the straight path the atoms and the cell relax only along the normal. Its second half mirrors its first. No atom relaxes along the vector, and the plane keeps its smallest cell, so a lower route may exist.", "method": "r²SCAN, with plane waves and PAW, in a leaning periodic cell of 10 atoms with no vacuum, and one slip plane in its 21 Å. The learned potential PET-MAD mapped 99 shifts, up to 0.9 Å to either side of the straight path. It found no route over 4% lower, and r²SCAN's top fell by under 2% when it was shaken and freed sideways. The plane waves faded out smoothly about a cutoff of 390 eV, with Gaussian smearing of 0.2 eV, and energies are taken to zero width. It was relaxed on 18×18×2 (generalised) k-points, and its energy is on 33×33×4 (generalised). The DFT code's search for lower electronic states ran on each final structure, and included magnetic ones. PBEsol, RPBE and LDA repeated the highest points as single points on r²SCAN's structures, at 360, 360 and 360 eV. The structures were scaled by 0.992 for PBEsol, 1.013 for RPBE and 0.981 for LDA, which brings the pure host to that functional's own volume. There is no spin–orbit coupling, and no vibration or temperature. Neighbours are listed out to 3.15 Å, or to 1.22 times the nearest one's distance if that is more.", "known_errors": "The energy of slip hasn't been checked against measurements. Cells half as long again moved six curves' tops by 0.3% on average. A search on a wider grid, with about four times the points, found no lower unbroken path for any of 20 curves drawn at random.", "geometry_r2SCAN": {"vector_in_the_printed_cells_ang": [0.861, -2.436, 0.0], "its_length_ang": 2.583, "gap_between_the_atomic_planes_ang": 2.109}, "straight_path": {"highest_energy_mJ_per_m2": {"r2SCAN": 714, "PBEsol": 746, "RPBE": 669, "LDA": 757}, "agreement": "The methods agree on the sign. They span 88, or 12% of their mean size.", "its_share_of_the_vector": 0.5, "steepest_slope_r2SCAN_GPa": 8.54, "curve_r2SCAN": {"share_of_the_vector": [0.1, 0.2, 0.3, 0.4, 0.5], "energy_mJ_per_m2": [92.1, 277, 492, 656, 714], "restoring_stress_GPa": [6.41, 8.42, 7.71, 4.34, 0.0], "expansion_along_the_normal_ang": [0.01, 0.04, 0.08, 0.12, 0.14], "shortest_distance_across_the_plane_ang": ["V–V 2.53", "V–V 2.51", "V–V 2.53", "V–V 2.56", "V–V 2.59"]}, "at_the_highest_point_r2SCAN": {"on_the_coarser_mesh_mJ_per_m2": 712, "nearest_inequivalent_atoms": [{"element": "V", "height_ang": -5.34, "neighbours_ang": "2 V at 2.567, 6 V at 2.584, 2 V at 2.969, 4 V at 2.985", "bader_charge_e": 0.01}, {"element": "V", "height_ang": -3.25, "neighbours_ang": "2 V at 2.567, 4 V at 2.583, 2 V at 2.595, 2 V at 2.969, 2 V at 2.983, 2 V at 2.993", "bader_charge_e": 0.03}, {"element": "V", "height_ang": -1.12, "neighbours_ang": "4 V at 2.583, 4 V at 2.594, 2 V at 2.983, 2 V at 2.993", "bader_charge_e": -0.03}], "cell_ang": [[2.583, 0.0, 0.0], [-0.861, 2.436, 0.0], [0.431, -1.218, 21.232]], "atoms_ang": ["V 0.861 1.218 0.986", "V 0.000 0.000 3.095", "V 0.861 1.218 5.209", "V 0.000 0.000 7.298", "V 0.861 1.218 9.422", "V -0.431 1.218 11.671", "V 1.292 0.000 13.795", "V -0.431 1.218 15.884", "V 1.292 0.000 17.998", "V -0.431 1.218 20.107"]}}, "perfect_crystal_r2SCAN": {"space_group": "Im-3m (229)", "unstrained_cell_to_which_the_indices_refer": {"a_ang": 2.983, "b_ang": 2.983, "c_ang": 2.983, "alpha": 90.0, "beta": 90.0, "gamma": 90.0}, "bulk_modulus_at_fixed_shape_and_sites_GPa": 193, "atoms": [{"element": "V", "neighbours_ang": "8 V at 2.583, 6 V at 2.983", "bader_charge_e": 0.0}]}, "run_times": ["r²SCAN relaxation of the perfect crystal, in the DFT code (1 atoms): 14 s on 8 vCPUs (AMD EPYC).", "a search of paths of slip on the learned potential PET-MAD (6 atoms): 30 s on 16 vCPUs (AMD EPYC).", "r²SCAN single points of the perfect crystal, in the DFT code (10 atoms): 936 s on 8 vCPUs (AMD EPYC).", "r²SCAN relaxations and single points along a slip, in the DFT code, 2 runs (10 atoms): 2,863 to 6,802 s each on 16 vCPUs (AMD EPYC 9755).", "PBEsol search for the perfect crystal's volume, in the DFT code (1 atoms): 6 s on 8 vCPUs (AMD EPYC).", "PBEsol single points on r²SCAN's structures, in the DFT code (10 atoms): 219 s on 16 vCPUs (Intel Xeon Platinum 8488C).", "RPBE search for the perfect crystal's volume, in the DFT code (1 atoms): 12 s on 8 vCPUs (Intel Xeon).", "RPBE single points on r²SCAN's structures, in the DFT code (10 atoms): 269 s on 16 vCPUs (AMD EPYC 9755).", "LDA search for the perfect crystal's volume, in the DFT code (1 atoms): 6 s on 8 vCPUs (AMD EPYC).", "LDA single points on r²SCAN's structures, in the DFT code (10 atoms): 129 s on 16 vCPUs (Intel Xeon 6975P-C)."]}